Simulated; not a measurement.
{"reaction": "TiCl4 + SiH2 → Ti(SiH2Cl)Cl3", "what": "Insertion in the gas: SiH2 inserts into the Ti–Cl bond.", "about": "One reaction of two uncharged molecules in the gas. The first is a precursor for atomic layer or chemical vapour deposition, a fragment of one or the product of its earlier exchanges, and the other a co-reactant, etchant, by-product or radical that it may meet. Such reactions run where doses overlap, and are only analogues of those on a surface. The reaction was listed by rule, so the same pair may react faster in another way, and its molecules may never have been made. Each is taken as a monomer, though some, such as BH3 and many of Al's, dimerise. Formulas show which atoms are joined, and no multiple bonds.", "method": {"program": "PySCF 2.15.1, in Gaussian basis sets with density fitting. Elements beyond Kr have scalar-relativistic core potentials, and lighter ones no relativity.", "search": "The learned potential OrbMol-v2 searched each molecule's shapes, conformers and spins. It sought the path from random guesses with the bonds half made, and by drawing the free molecules together, and followed each saddle down on both sides. Isomers of one complex are taken to interconvert freely.", "structures": "The lowest few forms of each molecule and the lowest path's saddles were relaxed in ωB97X-D3(BJ), in def2-TZVP with def2-SVP on C and H. So were that path's intermediates, and the reactants' complex and the deepest one where the potential binds them by over 34 kJ/mol, in one whole spin. That functional also gave the harmonic vibrations (by finite differences), the dipoles, the Mayer bond orders and the Hirshfeld charges, whose free atoms are spherical, spin-restricted Hartree–Fock ones.", "energies": "Single points on those structures in def2-TZVPD, with no counterpoise correction. ωB97M-V is the main method, and each molecule has the spin that is lowest in it. Open shells are unrestricted, and so is a singlet saddle, pair's complex or molecule with a partly filled d shell, where ωB97X-D3(BJ) finds that lower. Those states were tested for stability only in that functional, from which the others start. The d⁰ molecules of Cr, Ru and Os were tested too, unless a doubt says otherwise, but are taken as open shells only where all four functionals prefer that by 8 kJ/mol or more, since exact exchange favours it. Other singlet molecules are restricted and untested. r²SCAN has no exact exchange, and usually puts barriers too low. Spin–orbit coupling is left out, but for the levels of free O, OH and halogen atoms, which are from separate first-order PBE0 runs in our DFT code.", "CCSD(T)": "On restricted Hartree–Fock orbitals with a frozen core, in def2-TZVPP, plus MP2's change on going to def2-QZVPP. It isn't extrapolated to a complete basis. Transition metals' outer s and p shells, and the d shells of Ga to Br and In to I, are correlated in these valence bases with no counterpoise correction, which overbinds their saddles and complexes (by up to 26 kJ/mol, or 39%, in a few tests in MP2).", "thermal_terms": "Ideal gases at 1 bar, of rigid rotors with unscaled harmonic vibrations, each in one conformer. The entropy of modes under about 100 cm⁻¹ is damped by Grimme's formula. All the methods share these terms.", "rates": "Transition-state theory from the free reactants over each saddle, with Eckart's tunnelling. That is in series with their meeting, as hard spheres 5 Å across, and with the products' parting, by detailed balance with such a meeting (or for a single product, with its falling apart at kT/h). They're forward rates, in the limit of high pressure, with any complex in a steady state. An error of 10 kJ/mol changes one eightfold at 300 °C. The shared entropies' error can be tenfold too, and isn't in the spread."}, "known_errors": ["Against measurements on small molecules, ωB97M-V missed three of our five marks. Its reaction enthalpies are off by 7 kJ/mol on average (8%) in 27 cases with no transition metal, which passed, and by 20 (24%) in 14 with one, which missed. Its 16 rates of abstraction are off threefold on average, which passed. Its 12 other rates are off twentyfold, and their changes between like cases by 106%, which missed. The worst are its only two of transition metals: Ti(NMe2)4 with NH3 is ten million times too slow, for no known reason, and Fe(CO)4 with H2, which changes spin, 20,000 times too fast. Its 20 activation energies are off by 7 kJ/mol (42%), which missed. In that order CCSD(T), which lacks that Ti case, is off by 6%, 16%, elevenfold, eightfold and 21%. Four more cases have no calculated rate. Nearly all the rates are of silanes and germanes, and none is of Mo, W, Ru, Rh or Ir, nor of an exchange between centres, a silylation, an addition to an oxo or a transfer of O.", "In 47 random cases with a rate, most of them small, a separate search from other random starts gave one over ten times higher in 1 (2%), by 300,000 times, and over ten times lower in 2.", "DFT refines only the potential's lowest saddle for a stage, unless that fails. "], "molecules": {"TiCl4": {"spin": "singlet", "reacting_bonds": ["Ti–Cl 2.16 Å, order 1.20"], "dipole_D": 0.0, "symmetry_number": 12}, "SiH2": {"spin": "singlet", "dipole_D": 0.27, "symmetry_number": 2}, "Ti(SiH2Cl)Cl3": {"spin": "singlet", "reacting_bonds": ["Ti–Si 2.50 Å, order 0.94", "Si–Cl 2.05 Å, order 1.13"], "dipole_D": 1.08, "symmetry_number": 1}}, "the_parted_bond_in_the_product": "Ti–Cl 3.67 Å, order 0.05", "reaction_enthalpy_at_298_K_kJ_mol": {"ωB97M-V": -163.3, "PW6B95-D3(BJ)": -165.5, "PBE0-D3(BJ)": -174.0, "r²SCAN-D4": -164.3, "CCSD(T)": -153.6, "range": "20.4 kJ/mol, 12% of their mean size", "signs": "agree"}, "of_which_zero_point_kJ_mol": 15.1, "reaction_entropy_at_298_K_J_mol_K": -132.6, "ωB97M-V_reaction_free_energy_at_1_bar_kJ_mol": {"100 °C": -112.8, "200 °C": -98.0, "300 °C": -83.0, "400 °C": -68.1}, "paths": [{"whole_spin": "singlet", "tries": 64, "path": "The lowest found. A lower one may exist.", "stages": [{"no_barrier": "On the potential the free reactants can fall together into the product with no barrier. ωB97X-D3(BJ) single points at 19 places on that approach, from +0 to -206 kJ/mol over those molecules in their lowest spins, show none over 4 kJ/mol, though one between two of them wouldn't show, and that functional and basis tend to bind more than ωB97M-V does."}]}], "rates": {"no_saddle": "The methods enter only by the reaction's free energy, so their agreement says nothing of the rate's error.", "°C": [100, 200, 300, 400], "log10_rate_constant_cm3_per_molecule_and_s": {"hard spheres": [-9.4, -9.3, -9.3, -9.2]}, "ωB97M-V_log10_chance_per_collision": [0.0, 0.0, 0.0, 0.0], "ωB97M-V_limited_at_300_°C_by": "the reactants' meeting, so this is only a ceiling, and the need to line up can make the real rate far lower"}, "doubts": ["A single product has to lose its energy in collisions, so at a reactor's low pressure the rate can be far lower, or the product may fall apart in another way."], "run_times": ["search over shapes, conformers and spins, with the learned potential OrbMol-v2, 3 runs (3 to 8 atoms): 13 to 22 s each on 4 vCPUs (AMD EPYC, Intel Xeon).", "ωB97X-D3(BJ) relaxations and vibrations, and single points in four functionals, in PySCF, 2 runs (5 to 8 atoms): 186 to 459 s each on 8 vCPUs (AMD EPYC, Intel Xeon).", "ωB97X-D3(BJ) relaxations and vibrations, and single points in four functionals, in PySCF (3 atoms): 13 s on 4 vCPUs (AMD EPYC).", "search for a reaction's path, with the learned potential OrbMol-v2 (8 atoms): 170 s on 16 vCPUs (AMD EPYC).", "ωB97X-D3(BJ) single points along a path, in PySCF (8 atoms): 222 s on 8 vCPUs (AMD EPYC).", "CCSD(T) in a triple-zeta basis, and MP2 in that and a quadruple-zeta one, in PySCF (5 atoms): 423 s on 8 vCPUs (AMD EPYC).", "CCSD(T) in a triple-zeta basis, and MP2 in that and a quadruple-zeta one, in PySCF (3 atoms): 7 s on 4 vCPUs (AMD EPYC).", "CCSD(T) in a triple-zeta basis, and MP2 in that and a quadruple-zeta one, in PySCF (8 atoms): 946 s on 16 vCPUs (AMD EPYC)."]}